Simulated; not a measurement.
{"formula": "Na6Be2O5", "space_group": "P4_2/mnm", "property": "effective masses", "method": {"name": "r²SCAN without spin–orbit coupling or phonons, as the bare bands' conductivity masses, averaged over each edge's carriers at 300 K", "program": "The DFT code and BoltzTraP2 26.3.1", "known_error": "We have no test on bands as narrow as its holes', whose masses depend strongly on the functional, and whose real carriers often hop as small polarons, while in our tests the electrons' masses of 12 semiconductors were 8% off HSE06's."}, "notes": ["A carrier's mass is the harmonic mean over directions.", "The distance to the next band is the least at one k-point, among the states within 0.1 eV of the edge.", "Values are capped at 50 mₑ. A heavier mass is only rough, and the interpolation's noise can make it far too light.", "Coordinates of k are in the reciprocal axes of the conventional cell.", "The remaining notes are on the crystal's structure and ground state.", "The gap in r²SCAN is typically 20 to 30% too narrow, by our tests."], "structure": {"cell": {"a": 5.629, "c": 10.188}, "sites": [["Na", "4d", 0, 0.5, 0.25], ["Na", "4e", 0, 0, 0.2205], ["Na", "4f", 0.3377, 0.3377, 0], ["Be", "4g", 0.1957, 0.8043, 0], ["O", "2a", 0, 0, 0], ["O", "8j", 0.2101, 0.2101, 0.3677]], "relaxed_in": "r²SCAN", "starting_structure": "a guess, made by putting other elements into another crystal's structure, and relaxing or resizing it with learned potentials"}, "values": {"electron_mass_mₑ": 0.45, "electron_masses_by_direction_mₑ": {"in the ab plane": 0.42, "along c": 0.52}, "electron_density_of_states_mass_mₑ": 0.44, "effective_density_of_conduction_states_at_300_K_per_cm3": 7.4e+18, "conduction_bottom_at": "Γ", "distance_to_the_next_conduction_band_eV": 1.04, "hole_mass_mₑ": 4.0, "hole_masses_by_direction_mₑ": {"in the ab plane": 2.7, "along c": "over 50"}, "hole_density_of_states_mass_mₑ": 19, "effective_density_of_valence_states_at_300_K_per_cm3": 2.1e+21, "valence_top_at": "near k = (0.38, 0.12, 0)", "distance_to_the_next_valence_band_eV": 0.0}, "ground_state": {"method": "r²SCAN", "program": "dft", "energy_above_hull_meV_per_atom": 0, "magnetic_order": "none"}, "notes_on_the_results": {"notes": ["Holes, whose edge lies at a point near k = (0.38, 0.12, 0): 2.69 mₑ in the ab plane and 130 along c, with a harmonic mean of 3.99. Their density-of-states mass, with all bands and valleys, is 19.3 mₑ. At the edge's own wavevector, the next band lies 0.04 eV lower. Among the states within 0.1 eV of the edge, that vertical distance falls to zero."]}, "run_times": {"this_property": ["r²SCAN single point with band energies, 6 runs (26 atoms, 36 k-points): from 6 s (bands at 30 k-points) to 39 s (bands at 320 k-points) on 16 vCPUs (Intel Xeon), summing to 2.2 min.", "r²SCAN single point with band energies (26 atoms, 36 k-points, bands at 1 k-point): 12 s on 4 vCPUs (Intel Xeon).", "BoltzTraP2, band interpolation and Boltzmann transport (26 atoms, 7 bands, 568 irreducible k-points): 10 s on 4 vCPUs (AMD EPYC).", "Together these used 36 vCPU-minutes."]}}